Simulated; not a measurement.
{"material": "I4/mcm KInTe₂(110) on P2/c LuTaO₄(11-1)", "family": "junctions of semiconductors and insulators", "design": {"substrate": "LuTaO4", "film": "KInTe2", "fit": 1}, "method": "One abrupt interface between two stoichiometric slabs in vacuum, at 0 K, with the film strained to the substrate. Indices are on the axes of each space group's standard setting. Each crystal was relaxed beforehand in r²SCAN+rVV10 in VASP. The learned potential PET-MAD ranked its faces and endings, and with D3 chose the arrangement, and but for magnetic metals and some other magnets set the film's thinning and inner displacements and each slab's far face, which DFT holds as they are. r²SCAN+rVV10 in our DFT code (PAW, 480 eV, dipole correction) relaxed up to 6 Å on each side of the interface, and the same atoms of each slab alone, for up to three pairs of endings. The values are those of the pair with the highest work of separation less the cost of its two cuts, which is the potential's less what the bare slabs gain in DFT. Band edges are those of the unstrained bulk crystals in HSE06, plus any spin–orbit shift from r²SCAN in VASP, lined up by the atoms' potentials in each slab's middle, and followed to the interface along any field there.", "check_against_measurements": {"summary": "The valence offsets were compared with published measurements on 103 pairs, whatever face was measured, and the conduction offsets on 40, many of them derived from measured gaps. They were 0.91 and 0.93 eV off (root mean square). Half of the valence offsets were within 0.38 eV, but 19 missed by over 1 eV, and the worst by 3.9 eV. Sorted afterwards, those with a face that is said to be made neutral by a partly filled plane, or with a warning of a field, did no better than predicting no change, and those with a gap of over 6 eV were about 1.2 eV off. The work and the dipole are unchecked. About a fifth of the library was added after this comparison: most of its magnets, ordered alloys and semimetals, every crystal of over 24 atoms, and those with Pr, Nd or a noble gas.", "properties": {"valence offset": {"bar": "missed, with a mean error in a change of 0.92 eV, against a bar of 0.35 and 1.76 for predicting no change", "least_change_taken_as_resolved": "0.95 eV"}, "conduction offset": {"bar": "missed, with a mean error in a change of 0.70 eV, against a bar of 0.35 and 1.42 for predicting no change", "least_change_taken_as_resolved": "0.95 eV"}}}, "known_limit": "Where our DFT code holds a lanthanide's 4f shell in the core, it uses pslibrary's PAW files with an added f projector. That projector was set by agreement with VASP, so a repeat in VASP isn't wholly independent.", "warnings": ["The 4f electrons of Lu are held in the core, as for a trivalent atom, by pslibrary's PAW files with an added f projector that was set by agreement with VASP.", "Nothing tests how far the two crystals would react in time, or whether this interface could be grown. Other faces, endings or oxygen contents can give very different values."], "caution": "Some of these results are doubtful; see the notes after them.", "substrate": {"formula": "LuTaO4", "space_group": "P2/c", "lattice_lengths_A": [5.021, 5.373, 5.188], "face": "(11-1)", "cells_in_the_ending": 1, "outer_planes_before_relaxing": "O₃, Lu₂TaO at 0.9 Å, TaO at 1.2 Å, O₃ at 2.0 Å", "on_the_relaxed_bare_face": "each element's outermost atom lies at a depth of 0.0 Å for O, 1.1 Å for Ta and 1.1 Å for Lu", "hse06_gap_eV": 5.71, "r2scan_rvv10_gap_without_spin_orbit_coupling_eV": 4.63, "spin_orbit_coupling_included": true, "bare_ionisation_energy_eV": 8.37, "bare_electron_affinity_eV": 2.66}, "film": {"formula": "KInTe2", "space_group": "I4/mcm", "lattice_lengths_A": [8.621, 8.621, 7.336], "face": "(110)", "cells_in_the_ending": 1, "outer_planes_before_relaxing": "K, Te at 0.9 Å (the cut goes through a plane of K₂, and leaves it partly filled, with K)", "on_the_relaxed_bare_face": "each element's outermost atom lies at a depth of 0.0 Å for K, 0.4 Å for Te and 2.6 Å for In", "note": "The lattice lengths are the unstrained crystal's, and the bare levels the strained film's.", "hse06_gap_eV": 1.61, "r2scan_rvv10_gap_without_spin_orbit_coupling_eV": 1.31, "spin_orbit_coupling_included": true, "bare_ionisation_energy_eV": 3.88, "bare_electron_affinity_eV": 2.27}, "fit": "1 cell of KInTe₂(110) on 1 of LuTaO₄(11-1), with [1-11] along [101], in 45.0 Å² and 104 atoms; the film is strained by +4.7% and −3.9% in the plane and −0.1% along its normal", "values": {"valence_offset_eV": 3.82, "conduction_offset_eV": -0.28, "work_of_separation_J_per_m2": 0.38, "shortest_distance_across_A": 2.76, "interface_dipole_eV": -0.68, "alignment": "straddling (type I), with the lower conduction edge in KInTe₂ and the higher valence edge in KInTe₂"}, "standard_errors": {}, "definitions": {"valence_offset_eV": "The film's valence edge less the substrate's.", "conduction_offset_eV": "The film's conduction edge less the substrate's.", "work_of_separation_J_per_m2": "The energy to part the interface into two relaxed slabs, with the film still strained.", "shortest_distance_across_A": "The shortest distance between an atom of the substrate and one of the film.", "interface_dipole_eV": "How far joining raises the film's levels against the substrate's, from where a common vacuum level puts them."}, "search": ["the learned potential PET-MAD, with D3's dispersion, relaxed 32 placings, and has a work of separation of 0.42 J/m² for this one", "LuTaO₄ ends, before relaxing and in one cell of its face, in O₃, Lu₂TaO at 0.9 Å, TaO at 1.2 Å, O₃ at 2.0 Å", "KInTe₂ ends, before relaxing and in one cell of its face, in K, Te at 0.9 Å (the cut goes through a plane of K₂, and leaves it partly filled, with K)"], "other_endings": [], "bonding": "shortest distance across 2.76 Å (K–O, the film's atom first); contacts within 1.17 times their covalent radii and 0.7 Å of both atoms' shortest: K–O 4.4 per nm² at 2.76–2.77 Å", "structure": {"cell_A": [[6.843, 0.0, 0.0], [3.296, 6.574, 0.0], [0.0, 0.0, 57.6]], "symbols": "O O O O Ta Lu Lu Ta O O O O O O O O Ta Lu Lu Ta O O O O O O O O Ta Lu Lu Ta O O O O O O O O Ta Lu Lu Ta O O O O O O O O Ta Lu Lu Ta O O O O O O O O Ta Lu Lu Ta O O O O K Te In In Te Te Te K K Te In In Te Te Te K K Te In In Te Te Te K K Te In In Te Te Te K", "substrate_atoms": 72, "positions_from_the_learned_potential_A": [[7.76, 4.82, 7.2], [4.66, 5.22, 7.57], [6.68, 1.03, 7.48], [2.68, 1.46, 7.89], [6.41, 4.19, 8.31], [4.73, 0.65, 8.34], [2.92, 3.73, 8.4], [1.23, 0.35, 8.42], [4.98, 2.84, 8.35], [7.73, 3.22, 9.26], [6.37, 5.77, 9.36], [9.62, 5.78, 9.38], [1.15, 0.76, 10.39], [4.71, 0.95, 10.54], [3.2, 3.27, 10.58], [5.94, 3.73, 11.2], [9.62, 6.28, 11.28], [7.99, 2.81, 11.4], [6.19, 5.98, 11.55], [4.57, 2.56, 11.64], [8.24, 5.09, 11.72], [4.16, 5.5, 12.29], [6.22, 1.35, 12.42], [2.9, 1.42, 12.51], [4.44, 3.03, 13.55], [7.97, 3.1, 13.65], [6.45, 5.5, 13.76], [9.25, 5.91, 14.35], [2.78, 1.9, 14.42], [4.43, 5.04, 14.52], [6.21, 1.59, 14.64], [7.85, 4.73, 14.74], [1.38, 0.72, 14.81], [4.18, 1.13, 15.4], [2.67, 3.54, 15.51], [6.19, 3.6, 15.61], [7.74, 5.21, 16.65], [4.42, 5.28, 16.74], [6.45, 1.11, 16.85], [2.41, 1.52, 17.44], [6.08, 4.08, 17.52], [4.43, 0.65, 17.62], [2.66, 3.77, 17.74], [1.01, 0.34, 17.83], [4.68, 2.9, 17.91], [7.48, 3.31, 18.5], [5.97, 5.72, 18.61], [9.49, 5.78, 18.7], [0.92, 0.79, 19.76], [4.4, 0.89, 19.89], [2.94, 3.32, 19.98], [5.7, 3.73, 20.54], [9.37, 6.25, 20.61], [7.74, 2.83, 20.71], [5.94, 6.02, 20.83], [4.32, 2.55, 20.98], [8.0, 5.07, 21.09], [3.89, 5.52, 21.68], [5.96, 1.3, 21.71], [2.63, 1.53, 21.87], [4.36, 3.03, 22.92], [7.52, 3.03, 22.95], [6.19, 5.62, 22.96], [8.96, 6.01, 23.82], [2.57, 1.94, 23.82], [4.18, 5.11, 23.86], [5.92, 1.57, 23.91], [7.53, 4.68, 23.9], [1.15, 0.79, 24.37], [3.94, 1.23, 24.81], [2.45, 3.65, 24.64], [6.25, 4.28, 25.16], [8.1, 3.05, 50.4], [4.68, 3.05, 49.98], [3.87, 4.73, 47.82], [5.49, 1.38, 47.82], [1.43, 0.84, 47.8], [7.94, 5.26, 47.8], [4.68, 3.05, 45.69], [6.33, 6.34, 44.74], [8.11, 3.05, 44.8], [9.75, 6.34, 43.86], [5.63, 1.43, 41.72], [3.74, 4.67, 41.72], [6.5, 4.14, 41.72], [2.86, 1.96, 41.72], [9.75, 6.34, 39.59], [8.1, 3.05, 38.64], [6.33, 6.34, 38.71], [4.68, 3.05, 37.77], [3.86, 4.72, 35.63], [5.51, 1.39, 35.63], [1.43, 0.85, 35.63], [7.93, 5.25, 35.63], [4.68, 3.05, 33.49], [6.33, 6.34, 32.55], [8.11, 3.05, 32.62], [9.75, 6.34, 31.66], [5.64, 1.44, 29.52], [3.74, 4.65, 29.56], [6.5, 4.11, 29.56], [2.86, 1.98, 29.6], [9.66, 6.25, 27.41], [6.24, 6.41, 26.94]], "relaxed_positions_A": [[7.76, 4.82, 7.2], [4.66, 5.22, 7.57], [6.68, 1.03, 7.48], [2.68, 1.46, 7.89], [6.41, 4.19, 8.31], [4.73, 0.65, 8.34], [2.92, 3.73, 8.4], [1.23, 0.35, 8.42], [4.98, 2.84, 8.35], [7.73, 3.22, 9.26], [6.37, 5.77, 9.36], [9.62, 5.78, 9.38], [1.15, 0.76, 10.39], [4.71, 0.95, 10.54], [3.2, 3.27, 10.58], [5.94, 3.73, 11.2], [9.62, 6.28, 11.28], [7.99, 2.81, 11.4], [6.19, 5.98, 11.55], [4.57, 2.56, 11.64], [8.24, 5.09, 11.72], [4.16, 5.5, 12.29], [6.22, 1.35, 12.42], [2.9, 1.42, 12.51], [4.44, 3.03, 13.55], [7.97, 3.1, 13.65], [6.45, 5.5, 13.76], [9.25, 5.91, 14.35], [2.78, 1.9, 14.42], [4.43, 5.04, 14.52], [6.21, 1.59, 14.64], [7.85, 4.73, 14.74], [1.38, 0.72, 14.81], [4.18, 1.13, 15.4], [2.67, 3.54, 15.51], [6.19, 3.6, 15.61], [7.74, 5.21, 16.65], [4.42, 5.28, 16.74], [6.45, 1.11, 16.85], [2.41, 1.52, 17.44], [6.08, 4.08, 17.52], [4.43, 0.65, 17.62], [2.66, 3.77, 17.74], [1.01, 0.34, 17.83], [4.68, 2.9, 17.91], [7.48, 3.31, 18.5], [5.97, 5.72, 18.61], [9.49, 5.78, 18.7], [0.92, 0.8, 19.75], [4.39, 0.89, 19.86], [2.92, 3.32, 19.95], [5.7, 3.73, 20.52], [9.36, 6.24, 20.61], [7.73, 2.83, 20.71], [5.94, 6.02, 20.81], [4.32, 2.56, 20.95], [7.98, 5.07, 21.04], [3.9, 5.51, 21.63], [5.96, 1.31, 21.68], [2.61, 1.52, 21.83], [4.35, 3.02, 22.88], [7.48, 3.04, 22.92], [6.18, 5.59, 22.9], [8.97, 6.0, 23.72], [2.56, 1.94, 23.77], [4.18, 5.11, 23.82], [5.92, 1.54, 23.86], [7.52, 4.69, 23.88], [1.14, 0.78, 24.28], [3.93, 1.19, 24.72], [2.45, 3.65, 24.58], [6.18, 4.31, 25.1], [8.05, 3.04, 50.33], [4.63, 3.04, 49.91], [3.83, 4.72, 47.75], [5.44, 1.37, 47.75], [1.38, 0.83, 47.73], [7.89, 5.26, 47.73], [4.63, 3.04, 45.62], [6.28, 6.33, 44.67], [8.06, 3.05, 44.73], [9.7, 6.33, 43.79], [5.58, 1.43, 41.65], [3.69, 4.67, 41.66], [6.45, 4.13, 41.65], [2.82, 1.96, 41.66], [9.7, 6.33, 39.52], [8.06, 3.05, 38.57], [6.28, 6.33, 38.64], [4.63, 3.05, 37.7], [3.81, 4.72, 35.56], [5.46, 1.38, 35.56], [1.38, 0.85, 35.56], [7.88, 5.24, 35.56], [4.63, 3.04, 33.42], [6.28, 6.33, 32.48], [8.06, 3.05, 32.55], [9.71, 6.33, 31.57], [5.59, 1.43, 29.44], [3.69, 4.64, 29.47], [6.45, 4.1, 29.46], [2.81, 1.98, 29.51], [9.62, 6.25, 27.29], [6.2, 6.42, 26.9]], "largest_force_eV_per_A": 0.057}, "notes_on_the_results": {"warnings": ["KInTe₂'s bare levels, and so the dipole, are those of its partly filled plane, and may be far from a real surface's. So may the line-up, where the crystals hardly bond."]}, "run_times": ["structure search with the learned potential PET-MAD and D3 (104 atoms): 285 s on 16 vCPUs (AMD EPYC).", "r²SCAN+rVV10 potentials and edges of a bulk crystal in our DFT code (12 atoms): 5 s on 16 vCPUs (AMD EPYC).", "HSE06 band edges of a bulk crystal in our DFT code (12 atoms): 39 s on 16 vCPUs (AMD EPYC).", "r²SCAN+rVV10 potentials and edges of a bulk crystal in our DFT code (8 atoms): 5 s on 16 vCPUs (AMD EPYC).", "HSE06 band edges of a bulk crystal in our DFT code (8 atoms): 10 s on 16 vCPUs (AMD EPYC).", "r²SCAN+rVV10 relaxation of a slab in our DFT code, 3 runs (72 to 104 atoms): 512 to 3,723 s each on 16 vCPUs (Intel Xeon).", "r²SCAN+rVV10 single point of a slab in our DFT code, 2 runs (72 to 104 atoms): 152 to 852 s each on 16 vCPUs (Intel Xeon).", "r²SCAN+rVV10 relaxation of a slab in our DFT code (32 atoms): 107 s on 16 vCPUs (Intel Xeon).", "r²SCAN+rVV10 single point of a slab in our DFT code (32 atoms): 39 s on 16 vCPUs (AMD EPYC)."]}